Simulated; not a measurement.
{"formula": "Fr3Hg2F7", "space_group": "I4/mmm", "property": "effective masses", "method": {"name": "r²SCAN without spin–orbit coupling or phonons, as the bare bands' conductivity masses, averaged over each edge's carriers at 300 K", "program": "The DFT code and BoltzTraP2 26.3.1", "known_error": "In our tests against HSE06 with spin–orbit coupling, r²SCAN's mean masses were 8% off for the electrons of 12 semiconductors and 13% off for the holes of nine, which were mostly too light."}, "notes": ["A carrier's mass is the harmonic mean over directions.", "The distance to the next band is the least at one k-point, among the states within 0.1 eV of the edge.", "Spin–orbit coupling on its heavy atoms can change the masses markedly.", "Values are capped at 50 mₑ. A heavier mass is only rough, and the interpolation's noise can make it far too light.", "Coordinates of k are in the reciprocal axes of the conventional cell.", "The remaining notes are on the crystal's structure and ground state.", "Nearly all the compounds of Fr from which the hull is built are copies of like elements' compounds, so a missing competing phase is likelier than usual.", "The gap of a halide in r²SCAN is typically 25 to 35% too narrow, by our tests.", "With spin–orbit coupling a gap in r²SCAN is usually too narrow, so it needn't be nearer the real one than the gap without."], "values": {"electron_mass_mₑ": 0.48, "electron_masses_by_direction_mₑ": {"in the ab plane": 0.44, "along c": 0.58}, "electron_density_of_states_mass_mₑ": 0.47, "effective_density_of_conduction_states_at_300_K_per_cm3": 8e+18, "conduction_bottom_at": "Γ", "distance_to_the_next_conduction_band_eV": 1.3, "hole_mass_mₑ": 1.6, "hole_masses_by_direction_mₑ": {"in the ab plane": 1.1, "along c": "over 50"}, "hole_density_of_states_mass_mₑ": 6.6, "effective_density_of_valence_states_at_300_K_per_cm3": 4.3e+20, "valence_top_at": "zone-boundary point k = (0.5, 0.5, 0.5)", "distance_to_the_next_valence_band_eV": 0.0}, "structure": {"cell": {"a": 4.649, "c": 24.07}, "sites": [["Fr", "2a", 0, 0, 0], ["Fr", "4e", 0, 0, 0.1842], ["Hg", "4e", 0, 0, 0.4047], ["F", "2b", 0, 0, 0.5], ["F", "4e", 0, 0, 0.3112], ["F", "8g", 0, 0.5, 0.0946]], "relaxed_in": "r²SCAN", "starting_structure": "a guess, made by putting other elements into another crystal's structure, with its cell estimated from like compounds, by learned potentials and a fit to DFT's volumes"}, "ground_state": {"method": "r²SCAN", "program": "dft", "energy_above_hull_meV_per_atom": 0, "magnetic_order": "none"}, "notes_on_the_results": {"notes": ["Holes, whose edge lies at the zone-boundary point k = (0.5, 0.5, 0.5): 1.10 mₑ in the ab plane and 1500 along c, with a harmonic mean of 1.64. Their density-of-states mass, with all bands and valleys, is 6.60 mₑ. Two bands meet at the edge, to within 5 meV."]}, "run_times": {"this_property": ["r²SCAN single point with band energies, 2 runs (12 atoms, 49 k-points): 15 s (bands at 30 k-points) and 27 s (bands at 63 k-points) on 4 vCPUs (AMD EPYC).", "r²SCAN single point with band energies, 4 runs (12 atoms, 49 k-points): from 13 s (bands at 251 k-points) to 28 s (bands at 320 k-points) on 16 vCPUs (AMD EPYC), summing to 73 s.", "BoltzTraP2, band interpolation and Boltzmann transport (12 atoms, 4 bands, 485 irreducible k-points): 9 s on 4 vCPUs (AMD EPYC).", "Together these used 23 vCPU-minutes."]}}